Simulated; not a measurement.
{"material": "P4/nmm LaCuOSe(100) on F-43m GaSb(110)", "family": "junctions of semiconductors and insulators", "design": {"substrate": "GaSb", "film": "LaCuOSe", "fit": 1}, "method": "One abrupt interface between two stoichiometric slabs in vacuum, at 0 K, with the film strained to the substrate. Indices are on the axes of each space group's standard setting. Each crystal was relaxed beforehand in r²SCAN+rVV10 in VASP. The learned potential PET-MAD ranked its faces and endings, and with D3 chose the arrangement, and but for magnetic metals and some other magnets set the film's thinning and inner displacements and each slab's far face, which DFT holds as they are. r²SCAN+rVV10 in our DFT code (PAW, 480 eV, dipole correction) relaxed up to 6 Å on each side of the interface, and the same atoms of each slab alone, for up to three pairs of endings. The values are those of the pair with the highest work of separation less the cost of its two cuts, which is the potential's less what the bare slabs gain in DFT. Band edges are those of the unstrained bulk crystals in HSE06, plus any spin–orbit shift from r²SCAN in VASP, lined up by the atoms' potentials in each slab's middle, and followed to the interface along any field there.", "check_against_measurements": {"summary": "The valence offsets were compared with published measurements on 103 pairs, whatever face was measured, and the conduction offsets on 40, many of them derived from measured gaps. They were 0.91 and 0.93 eV off (root mean square). Half of the valence offsets were within 0.38 eV, but 19 missed by over 1 eV, and the worst by 3.9 eV. Sorted afterwards, those with a face that is said to be made neutral by a partly filled plane, or with a warning of a field, did no better than predicting no change, and those with a gap of over 6 eV were about 1.2 eV off. The work and the dipole are unchecked. About a fifth of the library was added after this comparison: most of its magnets, ordered alloys and semimetals, every crystal of over 24 atoms, and those with Pr, Nd or a noble gas.", "properties": {"valence offset": {"bar": "missed, with a mean error in a change of 0.92 eV, against a bar of 0.35 and 1.76 for predicting no change", "least_change_taken_as_resolved": "0.95 eV"}, "conduction offset": {"bar": "missed, with a mean error in a change of 0.70 eV, against a bar of 0.35 and 1.42 for predicting no change", "least_change_taken_as_resolved": "0.95 eV"}}}, "known_limit": "Our DFT code often warns that a k-mesh, which is shifted off Γ, lacks the crystal's symmetry. For 107 bulk crystals with that warning, the HSE06 gaps were within 0.1 eV of VASP's. Its effect on the slabs is untested.", "warnings": ["Nothing tests how far the two crystals would react in time, or whether this interface could be grown. Other faces, endings or oxygen contents can give very different values."], "substrate": {"formula": "GaSb", "space_group": "F-43m", "lattice_lengths_A": [6.11, 6.11, 6.11], "face": "(110)", "cells_in_the_ending": 1, "outer_planes_before_relaxing": "GaSb, GaSb at 2.2 Å", "on_the_relaxed_bare_face": "each element's outermost atom lies at a depth of 0.0 Å for Sb and 0.8 Å for Ga", "hse06_gap_eV": 0.61, "r2scan_rvv10_gap_without_spin_orbit_coupling_eV": 0.49, "spin_orbit_coupling_included": true, "bare_ionisation_energy_eV": 4.56, "bare_electron_affinity_eV": 3.95}, "film": {"formula": "LaCuOSe", "space_group": "P4/nmm", "lattice_lengths_A": [4.043, 4.043, 8.748], "face": "(100)", "cells_in_the_ending": 1, "outer_planes_before_relaxing": "LaCuOSe, LaCuOSe at 2.0 Å", "on_the_relaxed_bare_face": "each element's outermost atom lies at a depth of 0.0 Å for Se, 0.0 Å for O, 0.2 Å for La and 0.7 Å for Cu", "note": "The lattice lengths are the unstrained crystal's, and the bare levels the strained film's.", "hse06_gap_eV": 2.62, "r2scan_rvv10_gap_without_spin_orbit_coupling_eV": 1.82, "spin_orbit_coupling_included": true, "bare_ionisation_energy_eV": 4.32, "bare_electron_affinity_eV": 1.7}, "fit": "3 cells of LaCuOSe(100) on 4 of GaSb(110), with [001] along [1-10], in 105.6 Å² and 196 atoms; the film is strained by +0.8% and −1.2% in the plane and +0.4% along its normal", "values": {"valence_offset_eV": -0.64, "conduction_offset_eV": 1.37, "work_of_separation_J_per_m2": 0.5, "shortest_distance_across_A": 2.61, "interface_dipole_eV": -0.88, "alignment": "straddling (type I), with the lower conduction edge in GaSb and the higher valence edge in GaSb"}, "standard_errors": {}, "definitions": {"valence_offset_eV": "The film's valence edge less the substrate's.", "conduction_offset_eV": "The film's conduction edge less the substrate's.", "work_of_separation_J_per_m2": "The energy to part the interface into two relaxed slabs, with the film still strained.", "shortest_distance_across_A": "The shortest distance between an atom of the substrate and one of the film.", "interface_dipole_eV": "How far joining raises the film's levels against the substrate's, from where a common vacuum level puts them."}, "search": ["the learned potential PET-MAD, with D3's dispersion, relaxed 32 placings, and has a work of separation of 0.53 J/m² for this one", "GaSb ends, before relaxing and in one cell of its face, in GaSb, GaSb at 2.2 Å", "LaCuOSe ends, before relaxing and in one cell of its face, in LaCuOSe, LaCuOSe at 2.0 Å"], "other_endings": [], "bonding": "shortest distance across 2.61 Å (Se–Ga, the film's atom first); contacts within 1.17 times their covalent radii and 0.7 Å of both atoms' shortest: Se–Ga 1.9 per nm² at 2.61–2.63 Å, Cu–Sb 1.9 per nm² at 2.74–3.09 Å, La–Sb 1.9 per nm² at 3.42–3.45 Å, La–Ga 0.9 per nm² at 3.48 Å", "structure": {"cell_A": [[8.64, 0.0, 0.0], [0.0, 12.219, 0.0], [0.0, 0.0, 56.0]], "symbols": "Ga Sb Ga Sb Ga Sb Ga Sb Ga Sb Ga Sb Ga Sb Ga Sb Ga Sb Ga Sb Ga Sb Ga Sb Ga Sb Ga Sb Ga Sb Ga Sb Ga Sb Ga Sb Ga Sb Ga Sb Ga Sb Ga Sb Ga Sb Ga Sb Ga Sb Ga Sb Ga Sb Ga Sb Ga Sb Ga Sb Ga Sb Ga Sb Ga Sb Ga Sb Ga Sb Ga Sb Ga Sb Ga Sb Ga Sb Ga Sb Ga Sb Ga Sb Ga Sb Ga Sb La Cu O Se La Cu O Se La Cu O Se La Cu O Se La Cu O Se La Cu O Se La Cu O Se La Cu O Se La Cu O Se La Cu O Se La Cu O Se La Cu O Se La Cu O Se La Cu O Se La Cu O Se La Cu O Se La Cu O Se La Cu O Se La Cu O Se La Cu O Se La Cu O Se La Cu O Se La Cu O Se La Cu O Se La Cu O Se La Cu O Se La Cu O Se", "substrate_atoms": 88, "positions_from_the_learned_potential_A": [[4.31, 0.46, 8.37], [2.15, 1.74, 7.59], [2.16, 3.03, 9.92], [4.32, 4.57, 10.05], [0.0, 0.01, 12.2], [2.16, 1.55, 12.16], [2.16, 3.05, 14.34], [0.0, 4.58, 14.34], [0.0, 0.0, 16.5], [2.16, 1.53, 16.5], [2.16, 3.05, 18.66], [0.0, 4.58, 18.66], [0.0, 0.0, 20.82], [2.16, 1.53, 20.82], [2.16, 3.05, 22.98], [0.0, 4.58, 22.98], [8.61, 12.18, 25.15], [2.17, 1.44, 25.06], [2.18, 3.01, 27.13], [0.01, 4.5, 27.06], [0.05, 0.51, 28.8], [2.05, 1.98, 29.52], [4.31, 6.57, 8.37], [2.15, 7.85, 7.59], [2.16, 9.14, 9.92], [4.32, 10.68, 10.05], [0.0, 6.12, 12.2], [2.16, 7.66, 12.16], [2.16, 9.16, 14.34], [0.0, 10.69, 14.34], [0.0, 6.11, 16.5], [2.16, 7.64, 16.5], [2.16, 9.16, 18.66], [0.0, 10.69, 18.66], [0.0, 6.11, 20.82], [2.16, 7.64, 20.82], [2.16, 9.16, 22.98], [0.0, 10.69, 22.98], [8.62, 6.2, 25.06], [2.18, 7.68, 25.14], [2.24, 9.14, 27.36], [8.63, 10.6, 27.3], [8.64, 6.4, 28.78], [2.1, 7.71, 29.54], [8.63, 0.46, 8.37], [6.47, 1.74, 7.59], [6.48, 3.03, 9.92], [0.0, 4.57, 10.05], [4.32, 0.01, 12.2], [6.48, 1.55, 12.16], [6.48, 3.05, 14.34], [4.32, 4.58, 14.34], [4.32, 0.0, 16.5], [6.48, 1.53, 16.5], [6.48, 3.05, 18.66], [4.32, 4.58, 18.66], [4.32, 0.0, 20.82], [6.48, 1.53, 20.82], [6.48, 3.05, 22.98], [4.32, 4.58, 22.98], [4.35, 12.15, 25.21], [6.46, 1.51, 25.15], [6.46, 3.08, 27.29], [4.29, 4.57, 27.31], [4.23, 0.48, 29.5], [6.54, 1.83, 29.63], [8.63, 6.57, 8.37], [6.47, 7.85, 7.59], [6.48, 9.14, 9.92], [0.0, 10.68, 10.05], [4.32, 6.12, 12.2], [6.48, 7.66, 12.16], [6.48, 9.16, 14.34], [4.32, 10.69, 14.34], [4.32, 6.11, 16.5], [6.48, 7.64, 16.5], [6.48, 9.16, 18.66], [4.32, 10.69, 18.66], [4.32, 6.11, 20.82], [6.48, 7.64, 20.82], [6.48, 9.16, 22.98], [4.32, 10.69, 22.98], [4.33, 6.12, 25.16], [6.45, 7.7, 25.2], [6.41, 9.12, 27.51], [4.32, 10.78, 27.53], [4.2, 6.03, 29.56], [6.46, 7.5, 29.71], [8.4, 8.56, 48.14], [5.23, 10.59, 47.8], [0.77, 10.6, 48.31], [4.19, 8.56, 48.41], [2.32, 10.6, 46.46], [5.33, 8.56, 46.21], [1.15, 8.56, 46.36], [6.95, 10.59, 46.13], [0.0, 8.56, 44.22], [5.41, 10.59, 44.19], [1.22, 10.6, 44.3], [3.98, 8.56, 44.22], [2.43, 10.59, 42.23], [5.52, 8.56, 42.23], [1.21, 8.56, 42.23], [6.98, 10.6, 42.23], [8.63, 8.57, 40.2], [5.52, 10.59, 40.2], [1.2, 10.6, 40.2], [4.07, 8.55, 40.2], [2.43, 10.59, 38.18], [5.52, 8.56, 38.17], [1.21, 8.56, 38.17], [6.98, 10.6, 38.17], [8.63, 8.55, 36.18], [5.47, 10.58, 36.17], [1.19, 10.6, 36.17], [4.02, 8.56, 36.22], [2.34, 10.59, 34.06], [5.39, 8.49, 34.22], [1.16, 8.55, 34.14], [7.03, 10.59, 34.25], [0.03, 8.55, 32.13], [5.26, 10.61, 32.71], [0.93, 10.65, 32.16], [4.01, 8.66, 32.2], [8.4, 4.49, 48.14], [5.23, 6.52, 47.8], [0.77, 6.53, 48.31], [4.19, 4.48, 48.41], [2.32, 6.53, 46.46], [5.33, 4.48, 46.21], [1.15, 4.49, 46.36], [6.95, 6.52, 46.13], [0.0, 4.49, 44.22], [5.41, 6.52, 44.19], [1.22, 6.53, 44.3], [3.98, 4.48, 44.22], [2.43, 6.51, 42.23], [5.52, 4.49, 42.23], [1.21, 4.49, 42.23], [6.98, 6.53, 42.23], [8.63, 4.5, 40.2], [5.52, 6.52, 40.2], [1.2, 6.53, 40.2], [4.07, 4.48, 40.2], [2.43, 6.51, 38.18], [5.52, 4.49, 38.17], [1.21, 4.49, 38.17], [6.98, 6.53, 38.17], [8.63, 4.49, 36.16], [5.51, 6.54, 36.14], [1.21, 6.51, 36.14], [4.08, 4.5, 36.08], [2.39, 6.53, 34.04], [5.42, 4.59, 33.95], [1.2, 4.48, 34.12], [6.96, 6.53, 34.12], [8.59, 4.46, 32.19], [5.32, 6.65, 32.29], [0.97, 6.46, 32.21], [4.11, 4.59, 31.75], [8.4, 0.41, 48.14], [5.23, 2.45, 47.8], [0.77, 2.46, 48.31], [4.19, 0.41, 48.41], [2.32, 2.45, 46.46], [5.33, 0.41, 46.21], [1.15, 0.42, 46.36], [6.95, 2.45, 46.13], [0.0, 0.41, 44.22], [5.41, 2.44, 44.19], [1.22, 2.45, 44.3], [3.98, 0.41, 44.22], [2.43, 2.44, 42.23], [5.52, 0.42, 42.23], [1.21, 0.42, 42.23], [6.98, 2.46, 42.23], [8.63, 0.43, 40.2], [5.52, 2.44, 40.2], [1.2, 2.46, 40.2], [4.07, 0.4, 40.2], [2.43, 2.44, 38.18], [5.52, 0.42, 38.17], [1.21, 0.42, 38.17], [6.98, 2.46, 38.17], [8.62, 0.42, 36.2], [5.47, 2.44, 36.21], [1.2, 2.46, 36.15], [4.03, 0.4, 36.16], [2.4, 2.45, 34.07], [5.54, 0.44, 34.24], [1.18, 0.43, 34.17], [6.84, 2.52, 34.12], [8.52, 0.43, 32.29], [5.42, 2.53, 32.08], [0.92, 2.44, 32.32], [4.13, 0.37, 32.08]], "relaxed_positions_A": [[4.31, 0.46, 8.37], [2.15, 1.74, 7.59], [2.16, 3.03, 9.92], [4.32, 4.57, 10.05], [0.0, 0.01, 12.2], [2.16, 1.55, 12.16], [2.16, 3.05, 14.34], [0.0, 4.58, 14.34], [0.0, 0.0, 16.5], [2.16, 1.53, 16.5], [2.16, 3.05, 18.66], [0.0, 4.58, 18.66], [0.0, 0.0, 20.82], [2.16, 1.53, 20.82], [2.16, 3.05, 22.98], [0.0, 4.58, 22.98], [8.61, 12.19, 25.14], [2.18, 1.43, 25.06], [2.18, 3.0, 27.13], [0.01, 4.49, 27.09], [0.07, 0.51, 28.8], [2.08, 1.98, 29.54], [4.31, 6.57, 8.37], [2.15, 7.85, 7.59], [2.16, 9.14, 9.92], [4.32, 10.68, 10.05], [0.0, 6.12, 12.2], [2.16, 7.66, 12.16], [2.16, 9.16, 14.34], [0.0, 10.69, 14.34], [0.0, 6.11, 16.5], [2.16, 7.64, 16.5], [2.16, 9.16, 18.66], [0.0, 10.69, 18.66], [0.0, 6.11, 20.82], [2.16, 7.64, 20.82], [2.16, 9.16, 22.98], [0.0, 10.69, 22.98], [8.62, 6.2, 25.07], [2.19, 7.67, 25.14], [2.24, 9.14, 27.35], [8.64, 10.61, 27.3], [8.65, 6.44, 28.76], [2.11, 7.75, 29.57], [8.63, 0.46, 8.37], [6.47, 1.74, 7.59], [6.48, 3.03, 9.92], [0.0, 4.57, 10.05], [4.32, 0.01, 12.2], [6.48, 1.55, 12.16], [6.48, 3.05, 14.34], [4.32, 4.58, 14.34], [4.32, 0.0, 16.5], [6.48, 1.53, 16.5], [6.48, 3.05, 18.66], [4.32, 4.58, 18.66], [4.32, 0.0, 20.82], [6.48, 1.53, 20.82], [6.48, 3.05, 22.98], [4.32, 4.58, 22.98], [4.35, 12.14, 25.21], [6.46, 1.51, 25.15], [6.45, 3.07, 27.29], [4.29, 4.58, 27.33], [4.24, 0.45, 29.48], [6.53, 1.81, 29.64], [8.63, 6.57, 8.37], [6.47, 7.85, 7.59], [6.48, 9.14, 9.92], [0.0, 10.68, 10.05], [4.32, 6.12, 12.2], [6.48, 7.66, 12.16], [6.48, 9.16, 14.34], [4.32, 10.69, 14.34], [4.32, 6.11, 16.5], [6.48, 7.64, 16.5], [6.48, 9.16, 18.66], [4.32, 10.69, 18.66], [4.32, 6.11, 20.82], [6.48, 7.64, 20.82], [6.48, 9.16, 22.98], [4.32, 10.69, 22.98], [4.33, 6.11, 25.16], [6.45, 7.7, 25.2], [6.42, 9.11, 27.49], [4.32, 10.77, 27.52], [4.2, 6.06, 29.56], [6.46, 7.53, 29.69], [8.39, 8.57, 48.16], [5.22, 10.6, 47.82], [0.76, 10.61, 48.33], [4.18, 8.57, 48.43], [2.31, 10.61, 46.48], [5.32, 8.57, 46.23], [1.14, 8.57, 46.38], [6.94, 10.6, 46.15], [-0.01, 8.57, 44.24], [5.4, 10.6, 44.21], [1.21, 10.61, 44.32], [3.97, 8.56, 44.24], [2.41, 10.6, 42.25], [5.51, 8.57, 42.25], [1.2, 8.57, 42.25], [6.96, 10.61, 42.25], [8.62, 8.58, 40.22], [5.51, 10.6, 40.22], [1.19, 10.61, 40.22], [4.06, 8.56, 40.22], [2.41, 10.6, 38.19], [5.51, 8.57, 38.19], [1.2, 8.57, 38.19], [6.96, 10.61, 38.19], [8.6, 8.56, 36.19], [5.49, 10.58, 36.17], [1.18, 10.61, 36.17], [4.02, 8.57, 36.23], [2.34, 10.6, 34.07], [5.41, 8.52, 34.24], [1.16, 8.56, 34.14], [7.05, 10.6, 34.24], [0.01, 8.57, 32.14], [5.26, 10.62, 32.72], [0.91, 10.66, 32.14], [4.04, 8.66, 32.22], [8.39, 4.49, 48.16], [5.22, 6.53, 47.82], [0.76, 6.54, 48.33], [4.18, 4.49, 48.43], [2.31, 6.54, 46.48], [5.32, 4.49, 46.23], [1.14, 4.5, 46.38], [6.94, 6.53, 46.15], [-0.01, 4.5, 44.24], [5.4, 6.53, 44.21], [1.21, 6.53, 44.32], [3.97, 4.49, 44.24], [2.41, 6.52, 42.25], [5.51, 4.5, 42.25], [1.2, 4.5, 42.25], [6.96, 6.54, 42.25], [8.62, 4.51, 40.22], [5.51, 6.52, 40.22], [1.19, 6.54, 40.22], [4.06, 4.49, 40.22], [2.41, 6.52, 38.19], [5.51, 4.5, 38.19], [1.2, 4.5, 38.19], [6.96, 6.54, 38.19], [8.61, 4.5, 36.17], [5.5, 6.56, 36.16], [1.19, 6.52, 36.16], [4.08, 4.5, 36.09], [2.38, 6.54, 34.06], [5.42, 4.58, 33.97], [1.18, 4.49, 34.13], [6.99, 6.54, 34.16], [8.58, 4.47, 32.19], [5.29, 6.62, 32.4], [0.96, 6.47, 32.18], [4.13, 4.6, 31.74], [8.39, 0.42, 48.16], [5.22, 2.46, 47.82], [0.76, 2.46, 48.33], [4.18, 0.42, 48.43], [2.31, 2.46, 46.48], [5.32, 0.42, 46.23], [1.14, 0.42, 46.38], [6.94, 2.46, 46.15], [-0.01, 0.42, 44.24], [5.4, 2.45, 44.21], [1.21, 2.46, 44.32], [3.97, 0.42, 44.24], [2.41, 2.45, 42.25], [5.51, 0.43, 42.25], [1.2, 0.43, 42.25], [6.96, 2.47, 42.25], [8.62, 0.44, 40.22], [5.51, 2.45, 40.22], [1.19, 2.47, 40.22], [4.06, 0.41, 40.22], [2.41, 2.45, 38.19], [5.51, 0.43, 38.19], [1.2, 0.43, 38.19], [6.96, 2.47, 38.19], [8.6, 0.43, 36.2], [5.47, 2.43, 36.23], [1.19, 2.47, 36.15], [4.02, 0.41, 36.18], [2.4, 2.46, 34.08], [5.53, 0.42, 34.26], [1.17, 0.44, 34.17], [6.84, 2.51, 34.13], [8.52, 0.44, 32.28], [5.46, 2.55, 32.05], [0.93, 2.46, 32.29], [4.14, 0.4, 32.09]], "largest_force_eV_per_A": 0.052}, "run_times": ["structure search with the learned potential PET-MAD and D3 (196 atoms): 362 s on 16 vCPUs (AMD EPYC).", "r²SCAN+rVV10 potentials and edges of a bulk crystal in our DFT code, 2 runs (2 to 8 atoms): 4 to 5 s each on 16 vCPUs (AMD EPYC).", "HSE06 band edges of a bulk crystal in our DFT code, 2 runs (2 to 8 atoms): 8 to 14 s each on 16 vCPUs (AMD EPYC, Intel Xeon).", "r²SCAN+rVV10 relaxation of a slab in our DFT code, 3 runs (88 to 196 atoms): 63 to 1,194 s each on 16 vCPUs (Intel Xeon).", "r²SCAN+rVV10 single point of a slab in our DFT code, 3 runs (88 to 196 atoms): 136 to 1,332 s each on 16 vCPUs (Intel Xeon)."]}